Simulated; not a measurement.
{"film": "amorphous InGaZnO₄", "defect": "one added O", "series": "Added O atoms in amorphous InGaZnO₄, from site to site", "method": "Plane-wave PAW DFT in our DFT code, at the one k-point (¼, ¼, ¼) and at the film's own fixed lattice. r²SCAN found the structures, with the middle of a smooth cutoff at 330 eV in the searches and then at 540 eV. HSE06, DD-PBE0 and HISS are single points at those structures, at 510 eV. DD-PBE0 has 1/ε∞ = 0.276 of exact exchange, by the film's calculated ε∞, and HISS is a double range-separated hybrid. An even number of electrons was relaxed without spin, and then tested for a lower magnetic state in r²SCAN, but in the hybrids only at a peroxide's saddles with a narrow gap. \"HSE06, relaxed\" is no single point, but has each structure converged again in HSE06. At each charge DFT relaxed starting structures about the site. Where a first round of those gave a form of the wanted sort, with an even number of electrons, a learned potential proposed more. The lowest form of that sort was taken, which needn't be the lowest in the cell. Where hops were searched, it then settled, step by step, into any lower minimum that it reaches with its charge kept, either over less than 0.2 eV or, if that minimum is no hop away, by a way no higher than its lowest hop. The film wasn't annealed about it. At −2 the added O is an oxide ion like the rest, and is taken to be the one that is left over when all O are matched to the perfect film's sites by the least movement. At 0 two O are bonded, as a peroxide. The first starts lay within about 3.5 Å of the chosen O, and were followed wherever they relaxed to. The charge −1, which has one hole within 4.2 Å of the added O, was searched from their forms. A single hole counts as trapped if two atoms have at least 0.45 of its spin in r²SCAN, by Hirshfeld's moments. r²SCAN tends to spread a hole, and to distort the film too little about it. It may find none where a hybrid would, and the hybrids' single points may bind one too weakly. That, or a missed form, would make the correlation energy U too low. So a hole was also relaxed in HSE06 directly, with the metals pushed back from one O near the defect, and the spin set there. It began from r²SCAN's lowest minimum, or from the form with no hole, and r²SCAN's starts may include its result. In \"HSE06, relaxed\", levels and comparisons between sites take the lower of the two forms, unless that hole went over 4.2 Å away. Where it's over 0.1 eV the lower, those comparisons leave out the other methods' values that involve this charge, as a film's means always do. They leave out those values in every method where HSE06's hole didn't stay at the defect, and r²SCAN's lies over 0.2 eV above one that spread or went elsewhere. A hop moves the defect by over 1.5 Å, or changes which anions are bonded to each other. It keeps its charge all the way, and in r²SCAN has a barrier back of at least 0.15 eV. Ways on which the charge leaves for a band weren't aimed at, and don't count. An oxide ion often moves by pushing on the next, so any O within 3 Å of it may make that move. But where the spare's own place moves no more than 1.5 Å, it's called a rearrangement, and isn't ranked among the ion's hops. A peroxide's paths were searched without spin, so a lower one on which its two holes part would be missed. A hop's barrier is r²SCAN's highest saddle over the start, with no zero-point energy or correction for images. Where it has several, those within 0.1 eV of that one were tested too, and some lower ones, as where its prefactor is large. So was every saddle at which a peroxide's bond is over 1.6 Å long, or shared with a third O, as the hybrids raise those. Its rate adds the waiting time over any of them that lengthens the wait by a quarter or more in some method. An untested one may still be the slowest. A rate is along that one way, and counts no time in any minimum but the start. A hop's end may fall further. A single hop may be undone, so these aren't the activation energies of diffusion. Climbing-image nudged elastic bands (NEBs) ran towards the likeliest neighbouring minima. A saddle was sought at each hump, and any that converged was relaxed down both sides, until saddles, or NEBs with no hump, joined the two ends, or a few rounds had run. The lowest hops found are given, with each sort of end in turn. Rates are from harmonic transition-state theory with quantum modes and no thermal expansion, times Skodje and Truhlar's tunnelling factor for a parabolic barrier. A prefactor is one saddle's rate divided by exp(−barrier/kT), so it includes the zero-point energy, which the barrier leaves out. Every method's rate has r²SCAN's prefactor, in which any other mode within 15 cm⁻¹ of zero counts as 15. The modes are the whole cell's, at the lower cutoff. Structures and charges are r²SCAN's. A way that was still unjoined after a few rounds of NEBs was dropped, unless those put it under every joined hop, in which case more were run. In, Ga and Zn count as bonded to O, F or N within 2.65, 2.35 and 2.5 Å, and to Cl within 0.35 more. Two anions are bonded within 2.1 Å, or 2.3 with Cl. A metal's count of O leaves out an added O₂. Its bond to O is broken or made if it passes that length by 0.15 Å on both sides.", "film's_making": "The film is modelled by 8 cubic, periodic and stoichiometric cells of 168 atoms, with no surface and no hydrogen of their own. A learned potential cooled each from a melt, at 10 K/ps from 1,900 to 700 K, at no pressure. r²SCAN relaxed the cells to zero pressure, though a cube keeps a shear stress of about 1 GPa, and aged them: it put a vacancy (neutral, and +2) or a proton at each O, or a hydride beside each metal atom, relaxed, undid that and relaxed again, and kept any form that was over 0.04 eV lower with no O–O or metal–metal bond. A wider search can still find lower ones. A sputtered or ALD film isn't made so, and its structure may differ.", "known_errors": "At 14 sites of seven such defects in two compositions, r²SCAN's search was repeated with about twice the starts and paths. Two, of F and Cl in an O's place, found lower starts and hadn't ended. Of the others' 14 lowest barriers, eight stayed within 0.05 eV, and six fell, by 3 to 23%, so a lower hop is often missed. Converged again in cells four times as large, in r²SCAN at the lower cutoff, 13 barriers moved by 0.06 eV (root mean square; 4% of their mean), and one of them by about 20%. Another, which moves 26 atoms, didn't converge there. At the same structures, 94 r²SCAN barriers, none of them O₂'s, differed in VASP by 0.05 eV (root mean square; 4% of their mean), and the oxide ion's by 9%. Against the RPA at the same structures, 131 barriers of F, Cl, N₂ and the oxide ion differed by 8% in r²SCAN, 4% in HSE06, 5% in DD-PBE0 and 14% in HISS (root mean squares, over their mean of 1.3 eV). But 31 of a peroxide were on average 5% under the RPA's in r²SCAN, and 28% over it in HSE06, 33% in DD-PBE0 and 55% in HISS. These defects' prefactors weren't tested, and nor was the harmonic approximation.", "lab_check": "We know of no measured barrier or rate that is surely this defect's, so these values are unchecked.", "cell": {"atoms": "In24 Ga24 Zn24 O96", "side_Å": 12.84, "film's_density_g/cm³": 5.84}, "site": "cell 5, site 152, an O that was chosen at random, apart from its cell's others", "charges": [{"charge": "−2", "start": {"it_is": "an oxide ion", "its_anions": [{"atom": "O", "its_metals_(and_how_many_O_each_has)": "Ga at 1.81 Å (4 O), Zn at 1.90 Å (4 O), Zn at 1.96 Å (4 O)", "Bader_charge_e": -1.32}]}, "other_charges'_lowest_forms,_with_electrons_at_the_conduction_edge": {"0": {"away_Å": 6.5, "over_this_start,_with_that_move_but_no_barrier_eV": {"r²SCAN": 2.43, "HSE06": 2.78, "DD-PBE0": 3.59, "HISS": 3.64, "HSE06, relaxed": 2.83}}, "−1": {"away_Å": 0.5, "over_this_start,_with_that_move_but_no_barrier_eV": {"r²SCAN": 1.05, "HSE06": 1.49, "DD-PBE0": 1.91, "HISS": 1.97, "HSE06, relaxed": 1.48}}}, "search": "43 relaxations at neighbouring places, 27 NEBs and 29 saddles, some of which may be the same, with some steps of its lowest way taken from another search in this cell, whose relaxations and NEBs aren't in these counts", "hops": [{"hop": "the spare oxide ion moves on", "the_spare's_place_moves,_whichever_O_takes_it,_by_Å": 4.13, "saddles_on_the_way": 3, "film's_change": {"furthest_move": "O by 1.57 Å", "move_over_0.5_Å": "9 O, 3 In and 2 Zn", "bonds_broken": "3 In–O, 1 Ga–O and 2 Zn–O", "bonds_made": "5 In–O, 1 Ga–O and 3 Zn–O"}, "saddle": {"its_unstable_mode_moves_most": "O", "moving_O's_metals": "Ga at 1.81 Å (5 O), In at 2.03 Å (6 O)", "atoms_within_3.5_Å_of_the_moving_O_xyz": "O 0.00 0.00 0.00; Ga -0.07 1.55 0.94; In 1.21 -1.63 0.05; Zn -0.99 -0.96 2.18; O -1.75 2.12 -0.02; O 0.27 0.35 2.73; O -1.47 0.03 -2.47; O -0.64 -2.58 1.27; Ga -1.47 1.82 -1.86; O 1.30 2.76 0.56; Zn -0.04 -1.18 -2.90; O 0.90 -2.51 -1.81; O 2.25 -1.70 1.96", "imaginary_wavenumber_cm⁻¹": 92}, "end": {"it_is": "an oxide ion", "its_anions": [{"atom": "O", "its_metals_(and_how_many_O_each_has)": "Ga at 1.91 Å (4 O), In at 2.07 Å (6 O), In at 2.27 Å (5 O)", "Bader_charge_e": -1.29}]}, "end_over_the_start_eV": {"r²SCAN": 0.82, "HSE06": 0.91, "DD-PBE0": 0.95, "HISS": 1.11, "HSE06, relaxed": 0.91}, "barrier_eV": {"r²SCAN": 0.98, "HSE06": 1.0, "DD-PBE0": 1.03, "HISS": 1.17, "HSE06, relaxed": 0.99}, "barrier's_range_across_methods": {"eV": 0.19, "percent_of_their_mean": 19}, "zero-point_change_eV": -0.06, "other_saddles_that_slow_it": [{"over_r²SCAN's_highest_eV": {"r²SCAN": -0.04, "HSE06": 0.02, "DD-PBE0": 0.03, "HISS": 0.06}, "imaginary_wavenumber_cm⁻¹": 60, "zero-point_change_eV": -0.08, "prefactor_THz": {"100 °C": 290.0, "250 °C": 220.0, "400 °C": 200.0}}], "rates": {"100 °C": {"prefactor_THz": 150.0, "log10_of_the_rate_per_second": {"r²SCAN": 1.0, "HSE06": 0.4, "DD-PBE0": -0.1, "HISS": -2.2, "HSE06, relaxed": 0.6}, "range_in_decades": 3.2}, "250 °C": {"prefactor_THz": 130.0, "log10_of_the_rate_per_second": {"r²SCAN": 4.6, "HSE06": 4.2, "DD-PBE0": 3.9, "HISS": 2.3, "HSE06, relaxed": 4.3}, "range_in_decades": 2.3}, "400 °C": {"prefactor_THz": 120.0, "log10_of_the_rate_per_second": {"r²SCAN": 6.7, "HSE06": 6.3, "DD-PBE0": 6.1, "HISS": 4.9, "HSE06, relaxed": 6.4}, "range_in_decades": 1.8}}, "notes": ["Its rates count the other saddle given too, while the barrier and the prefactor beside them are those of r²SCAN's highest alone. A height over it is from single points at both saddles, as the search left them, with spin tested only at a narrow gap. Relaxed HSE06 takes HSE06's.", "Much of the cell rearranges on the way, so its barrier and prefactor may depend strongly on the cell's size."]}, {"hop": "the spare oxide ion moves on", "the_spare's_place_moves,_whichever_O_takes_it,_by_Å": 4.18, "saddles_on_the_way": 2, "film's_change": {"furthest_move": "O by 3.01 Å", "move_over_0.5_Å": "9 O, 1 Ga, 3 In and 1 Zn", "bonds_broken": "6 In–O, 1 Ga–O and 3 Zn–O", "bonds_made": "7 In–O and 6 Zn–O"}, "saddle": {"its_unstable_mode_moves_most": "O", "moving_O's_metals": "Ga at 1.88 Å (4 O), In at 2.09 Å (6 O), In at 2.12 Å (6 O)", "atoms_within_3.5_Å_of_the_moving_O_xyz": "O 0.00 0.00 0.00; Ga 0.92 1.44 0.77; In -0.47 0.24 -2.02; In -1.00 -1.85 0.25; O 1.70 1.69 -0.95; O -0.17 -1.99 -1.82; Zn 2.34 -0.08 -1.39; O 1.09 0.66 2.46; O -2.54 -0.82 -0.94; O -1.13 -1.44 2.30; O -1.71 1.89 -1.51; Zn -2.92 0.91 -0.37; O 0.23 3.18 0.68; Ga -0.01 -0.53 3.39", "imaginary_wavenumber_cm⁻¹": 81}, "end": {"it_is": "an oxide ion", "its_anions": [{"atom": "O", "its_metals_(and_how_many_O_each_has)": "Ga at 1.93 Å (5 O), Zn at 2.12 Å (5 O), Zn at 2.14 Å (4 O), In at 2.24 Å (5 O)", "Bader_charge_e": -1.33}]}, "end_over_the_start_eV": {"r²SCAN": 1.27, "HSE06": 1.34, "DD-PBE0": 1.36, "HISS": 1.42, "HSE06, relaxed": 1.34}, "barrier_eV": {"r²SCAN": 1.42, "HSE06": 1.48, "DD-PBE0": 1.48, "HISS": 1.5, "HSE06, relaxed": 1.43}, "barrier's_range_across_methods": {"eV": 0.08, "percent_of_their_mean": 5}, "zero-point_change_eV": -0.01, "rates": {"100 °C": {"prefactor_THz": 170.0, "log10_of_the_rate_per_second": {"r²SCAN": -5.0, "HSE06": -5.8, "DD-PBE0": -5.8, "HISS": -6.0, "HSE06, relaxed": -5.1}, "range_in_decades": 1.0}, "250 °C": {"prefactor_THz": 180.0, "log10_of_the_rate_per_second": {"r²SCAN": 0.6, "HSE06": 0.0, "DD-PBE0": 0.0, "HISS": -0.2, "HSE06, relaxed": 0.5}, "range_in_decades": 0.7}, "400 °C": {"prefactor_THz": 190.0, "log10_of_the_rate_per_second": {"r²SCAN": 3.6, "HSE06": 3.2, "DD-PBE0": 3.2, "HISS": 3.1, "HSE06, relaxed": 3.6}, "range_in_decades": 0.6}}, "notes": ["Much of the cell rearranges on the way, so its barrier and prefactor may depend strongly on the cell's size."]}], "barriers_of_the_other_hops_that_were_found,_in_r²SCAN_at_the_lower_cutoff_eV": [1.44, 1.52, 1.96, 2.03], "notes": ["While its hops were searched, it settled 0.09 eV under the first search's lowest form, in r²SCAN, and they start from there."]}, {"charge": "0", "start": {"it_is": "a peroxide ion", "bonds": ["O–O at 1.478 Å"], "its_anions": [{"atom": "O", "its_metals_(and_how_many_O_each_has)": "Ga at 1.98 Å (5 O), Zn at 2.23 Å (6 O), In at 2.25 Å (6 O)", "Bader_charge_e": -0.74}, {"atom": "O", "its_metals_(and_how_many_O_each_has)": "Ga at 1.97 Å (6 O), Zn at 2.43 Å (6 O)", "Bader_charge_e": -0.7}]}, "other_charges'_lowest_forms,_with_electrons_at_the_conduction_edge": {"−1": {"away_Å": 6.9, "over_this_start,_with_that_move_but_no_barrier_eV": {"r²SCAN": -1.38, "HSE06": -1.28, "DD-PBE0": -1.68, "HISS": -1.67, "HSE06, relaxed": -1.35}}, "−2": {"away_Å": 6.5, "over_this_start,_with_that_move_but_no_barrier_eV": {"r²SCAN": -2.43, "HSE06": -2.78, "DD-PBE0": -3.59, "HISS": -3.64, "HSE06, relaxed": -2.83}}}, "search": "36 relaxations at neighbouring places, 11 NEBs and 13 saddles, some of which may be the same", "hops": [{"hop": "the O–O bond passes to another pair of O", "saddles_on_the_way": 1, "film's_change": {"furthest_move": "O by 2.02 Å", "move_over_0.5_Å": "5 O, 1 Ga, 1 Zn and 1 In", "bonds_broken": "2 In–O, 2 Ga–O and 2 Zn–O", "bonds_made": "2 In–O and 3 Ga–O"}, "saddle": {"its_unstable_mode_moves_most": "O", "bonds": ["O–O at 1.797 Å", "O–O at 1.995 Å"], "its_anions": [{"atom": "O", "its_metals_(and_how_many_O_each_has)": "Ga at 1.99 Å (5 O), In at 2.11 Å (6 O), In at 2.16 Å (5 O)", "Bader_charge_e": -0.97}, {"atom": "O", "its_metals_(and_how_many_O_each_has)": "Ga at 1.85 Å (5 O), Ga at 2.15 Å (5 O), In at 2.47 Å (6 O)", "Bader_charge_e": -0.73}, {"atom": "O", "its_metals_(and_how_many_O_each_has)": "Zn at 2.04 Å (5 O), Ga at 2.12 Å (5 O), In at 2.21 Å (6 O)", "Bader_charge_e": -1.08}], "moving_O's_metals": "Ga at 1.85 Å (5 O), Ga at 2.15 Å (5 O), In at 2.47 Å (6 O)", "atoms_within_3.5_Å_of_the_moving_O_xyz": "O 0.00 0.00 0.00; O -0.06 -1.64 0.73; Ga -1.65 0.79 -0.32; O 0.15 1.81 -0.82; Ga 0.46 -1.73 -1.18; In 1.53 -0.73 1.79; O 1.96 -0.76 -1.59; Zn 1.23 2.25 0.85; O 0.52 1.16 2.46; O -1.26 -1.54 -1.96; O -2.91 -0.57 0.24; O 2.75 0.73 0.90; In 1.26 0.98 -2.54; O -2.10 1.82 1.16; In -1.92 -1.83 1.80; O -2.46 1.55 -1.80", "imaginary_wavenumber_cm⁻¹": 254}, "end": {"it_is": "a peroxide ion", "bonds": ["O–O at 1.489 Å"], "its_anions": [{"atom": "O", "its_metals_(and_how_many_O_each_has)": "Ga at 1.94 Å (5 O), Ga at 2.15 Å (5 O), In at 2.44 Å (6 O)", "Bader_charge_e": -0.73}, {"atom": "O", "its_metals_(and_how_many_O_each_has)": "In at 2.11 Å (6 O), In at 2.16 Å (5 O)", "Bader_charge_e": -0.7}]}, "end_over_the_start_eV": {"r²SCAN": 0.51, "HSE06": 0.53, "DD-PBE0": 0.55, "HISS": 0.61, "HSE06, relaxed": 0.53}, "barrier_eV": {"r²SCAN": 1.19, "HSE06": 1.58, "DD-PBE0": 1.64, "HISS": 1.9, "HSE06, relaxed": 1.57}, "barrier's_range_across_methods": {"eV": 0.71, "percent_of_their_mean": 45}, "zero-point_change_eV": -0.02, "rates": {"100 °C": {"prefactor_THz": 13.0, "log10_of_the_rate_per_second": {"r²SCAN": -2.9, "HSE06": -8.2, "DD-PBE0": -9.1, "HISS": -12.5, "HSE06, relaxed": -8.1}, "range_in_decades": 9.6}, "250 °C": {"prefactor_THz": 12.0, "log10_of_the_rate_per_second": {"r²SCAN": 1.6, "HSE06": -2.1, "DD-PBE0": -2.7, "HISS": -5.2, "HSE06, relaxed": -2.1}, "range_in_decades": 6.8}, "400 °C": {"prefactor_THz": 12.0, "log10_of_the_rate_per_second": {"r²SCAN": 4.2, "HSE06": 1.3, "DD-PBE0": 0.8, "HISS": -1.2, "HSE06, relaxed": 1.3}, "range_in_decades": 5.3}}}], "barriers_of_the_other_hops_that_were_found,_in_r²SCAN_at_the_lower_cutoff_eV": [1.21, 1.23, 1.24, 1.33, 1.59, 1.68, 1.74, 2.15], "notes": ["In r²SCAN, HSE06, DD-PBE0, HISS and relaxed HSE06, another charge's lowest form lies under the top of every hop that was found, so it may sooner change its charge in a film that has free electrons. Doing so in place may take more."]}], "note_on_the_runs": "A run of rough relaxations has up to four, with the time of all and the steps of the longest.", "run_times": ["rough r²SCAN relaxations of a search, in our DFT code, 21 runs (169 atoms): 288 to 1,435 s each on 4 vCPUs (AMD EPYC, Intel Xeon).", "rough r²SCAN bands, with their saddles and descents, in our DFT code, 38 runs (169 atoms): 304 to 7,541 s each on 4 vCPUs (AMD EPYC, AMD EPYC 9755, Intel Xeon).", "r²SCAN saddle search and single point, in our DFT code, 3 runs (169 atoms): 178 to 535 s each on 8 vCPUs (AMD EPYC, AMD EPYC 9755, Intel Xeon).", "single points in HSE06, DD-PBE0, HISS, with the search for lower states, in our DFT code, 6 runs (169 atoms): 40 to 49 s each on one H100.", "HSE06 saddle search and single point, in our DFT code, 3 runs (169 atoms): 29 to 43 s each on one H100.", "r²SCAN relaxation and single point, in our DFT code, 3 runs (169 atoms): 261 to 433 s each on 8 vCPUs (Intel Xeon).", "HSE06 relaxation and single point, in our DFT code, 3 runs (169 atoms): 21 to 31 s each on one H100.", "the whole cell's rough r²SCAN force constants, by finite differences, in our DFT code, 6 runs (169 atoms): 169 to 213 s each on one H100.", "single points in r²SCAN, HSE06, DD-PBE0, HISS, with the search for lower states, in our DFT code, 2 runs (169 atoms): 40 to 50 s each on one H100."]}